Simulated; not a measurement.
{"material": "P6₂22 NbGe₂(10-11) on P6₃mc BeO(10-10)", "family": "metals on semiconductors and insulators", "design": {"substrate": "BeO", "film": "NbGe2", "fit": 1}, "method": "One abrupt interface between two stoichiometric slabs in vacuum, at 0 K, with the film strained to the substrate. Indices are on the axes of each space group's standard setting. Each crystal was relaxed beforehand in r²SCAN+rVV10 in VASP. The learned potential PET-MAD ranked its faces and endings, and with D3 chose the arrangement, and but for magnetic metals and some other magnets set the film's thinning and inner displacements and each slab's far face, which DFT holds as they are. r²SCAN+rVV10 in our DFT code (PAW, 480 eV, dipole correction) relaxed up to 6 Å on each side of the interface, and the same atoms of each slab alone, for up to three pairs of endings. The values are those of the pair with the highest work of separation less the cost of its two cuts, which is the potential's less what the bare slabs gain in DFT. Band edges are those of the unstrained bulk crystals in HSE06, plus any spin–orbit shift from r²SCAN in VASP, lined up by the atoms' potentials in each slab's middle, and followed to the interface along any field there.", "check_against_measurements": {"summary": "The barriers were compared with published measurements on 249 pairs, whatever face was measured and with a pair's two barriers related by its measured gap, and were 0.45 eV off for electrons and 0.53 for holes (root mean square), with the largest misses on wide gaps. Their differences between two substrates under one metal beat predicting none, though for electrons only narrowly without the gaps of over 5 eV, but those between two metals on one substrate didn't: they were 0.44 eV off against 0.38, though 70% of those measured at 0.2 eV or more had the right sign. The works were compared with those of 62 pairs, mostly from liquid drops on ceramics or glass and then raised by 28% (the median by which the solid metals' calculated surface energies exceed their liquids' measured surface tensions), and were 0.76 J/m² too high on average, most of all on nitrides, SiC and diamond, and their differences were worse than predicting none (1.04 against 0.54 J/m²). The dipole is unchecked. Where two metals' barriers were calculated to differ by 0.65 eV or more, the measured difference was typically a third of that, so a ranking of metals is the calculation's, and may not hold in real contacts. The 25 electron barriers that were calculated at 0.6 eV or less, with 1.5 eV or more for holes, were 0.5 eV too low on average. About a fifth of the library was added after this comparison: most of its magnets, ordered alloys and semimetals, every crystal of over 24 atoms, and those with Pr, Nd or a noble gas. Eleven electron barriers with those metals, seven of them Cr's, were then 0.77 eV off, or 0.43 without Cr on BN, which was 2.2 eV too low. Three more were stopped unfinished.", "properties": {"electron barrier": {"bar": "missed, with an error in a change of substrate of 0.63 eV, against a bar of 0.40 and 1.31 for predicting no change", "least_change_taken_as_resolved": "0.65 eV"}, "hole barrier": {"bar": "missed, with an error in a change of substrate of 0.80 eV, against a bar of 0.40 and 1.71 for predicting no change", "least_change_taken_as_resolved": "0.8 eV"}}, "failed": {"a barrier's change between two metals on one substrate": "an error of 0.44 eV, against a bar of 0.40 and 0.38 for predicting no change", "work of separation": "an error in a change of 1.04 J/m², against a bar of 0.45 and 0.54 for predicting no change"}}, "known_limit": "Against measurements of liquid metals on crystals with a gap, this method's works of separation did worse than predicting no change. They are those of ideal, clean faces, and can be many times the measured ones, above all on diamond, SiC and nitrides.", "warnings": ["Nothing tests how far the two crystals would react in time, or whether this interface could be grown. Other faces, endings or oxygen contents can give very different values."], "substrate": {"formula": "BeO", "space_group": "P6_3mc", "lattice_lengths_A": [2.689, 2.689, 4.366], "face": "(10-10)", "cells_in_the_ending": 1, "outer_planes_before_relaxing": "BeO, BeO at 0.8 Å, BeO at 2.3 Å", "on_the_relaxed_bare_face": "each element's outermost atom lies at a depth of 0.0 Å for O and 0.2 Å for Be", "hse06_gap_eV": 9.59, "r2scan_rvv10_gap_without_spin_orbit_coupling_eV": 8.51, "spin_orbit_coupling_included": false, "bare_ionisation_energy_eV": 8.48, "bare_electron_affinity_eV": -1.11}, "film": {"formula": "NbGe2", "space_group": "P6_222", "lattice_lengths_A": [4.957, 4.957, 6.768], "face": "(10-11)", "cells_in_the_ending": 1, "outer_planes_before_relaxing": "Ge, NbGe at 0.6 Å, Nb at 1.2 Å, NbGe at 1.8 Å", "on_the_relaxed_bare_face": "each element's outermost atom lies at a depth of 0.0 Å for Ge and 0.7 Å for Nb", "note": "The lattice lengths are the unstrained crystal's, and the bare levels the strained film's.", "bare_work_function_eV": 4.58}, "fit": "2 cells of NbGe₂(10-11) on 7 of BeO(10-10), with [1-210] along [1-21-3], in 82.2 Å² and 268 atoms; the film is strained by +3.8% and −0.4% in the plane and −0.4% along its normal", "values": {"electron_barrier_eV": 5.04, "hole_barrier_eV": 4.56, "work_of_separation_J_per_m2": 0.55, "shortest_distance_across_A": 2.18, "interface_dipole_eV": 0.66}, "standard_errors": {}, "definitions": {"electron_barrier_eV": "The substrate's conduction edge less the Fermi level.", "hole_barrier_eV": "The Fermi level less the substrate's valence edge.", "work_of_separation_J_per_m2": "The energy to part the interface into two relaxed slabs, with the film still strained.", "shortest_distance_across_A": "The shortest distance between an atom of the substrate and one of the film.", "interface_dipole_eV": "How far joining raises the film's levels against the substrate's, from where a common vacuum level puts them."}, "search": ["the learned potential PET-MAD, with D3's dispersion, relaxed 48 placings of 3 pairs of endings, and has a work of separation of 0.81 J/m² for this one", "BeO ends, before relaxing and in one cell of its face, in BeO, BeO at 0.8 Å, BeO at 2.3 Å", "NbGe₂ ends, before relaxing and in one cell of its face, in Ge, NbGe at 0.6 Å, Nb at 1.2 Å, NbGe at 1.8 Å", "NbGe₂ is chiral, and the search may have laid it in either hand"], "other_endings": ["in the same DFT with NbGe₂ ending in Ge, Ge at 0.6 Å, NbGe at 1.2 Å, Nb at 1.8 Å (the cut goes through a plane of Ge₂, and leaves it partly filled, with Ge), which ranks 0.08 J/m² behind: electron barrier 5.23 eV, hole barrier 4.36 eV, dipole +0.48 eV and work of separation 0.41 J/m², with a bare work function of 4.60 eV for NbGe₂ and Ge–O nearest across (its joined cell's furthest atom, of Ge, moved 0.74 Å)", "in the same DFT with NbGe₂ ending in Ge₂, Ge at 0.6 Å, NbGe at 1.2 Å, Nb at 1.8 Å, which ranks 0.14 J/m² behind: electron barrier 5.66 eV, hole barrier 3.93 eV, dipole +0.40 eV and work of separation 0.41 J/m², with a bare work function of 4.95 eV for NbGe₂ and Ge–O nearest across (its joined cell's furthest atom, of Ge, moved 0.57 Å)"], "bonding": "shortest distance across 2.18 Å (Ge–O, the film's atom first); contacts within 1.17 times their covalent radii and 0.7 Å of both atoms' shortest: Ge–Be 2.4 per nm² at 2.42–2.49 Å, Nb–O 1.2 per nm² at 2.45 Å, Nb–Be 2.4 per nm² at 2.97–2.99 Å", "structure": {"cell_A": [[2.689, 4.366, 0.0], [-13.443, 8.732, 0.0], [0.0, 0.0, 43.2]], "symbols": "Be O Be O Be O Be O Be O Be O Be O Be O Be O Be O Be O Be O Be O Be O Be O Be O Be O Be O Be O Be O Be O Be O Be O Be O Be O Be O Be O Be O Be O Be O Be O Be O Be O Be O Be O Be O Be O Be O Be O Be O Be O Be O Be O Be O Be O Be O Be O Be O Be O Be O Be O Be O Be O Be O Be O Be O Be O Be O Be O Be O Be O Be O Be O Be O Be O Be O Be O Be O Be O Be O Be O Be O Be O Be O Be O Be O Be O Be O Be O Be O Be O Be O Be O Be O Be O Be O Be O Be O Be O Be O Be O Be O Be O Be O Be O Be O Be O Be O Ge Ge Ge Ge Nb Nb Nb Ge Ge Ge Ge Ge Ge Nb Nb Nb Ge Ge Ge Ge Ge Ge Nb Nb Nb Ge Ge Ge Ge Ge Ge Nb Nb Nb Ge Ge Ge Ge Ge Ge Nb Nb Nb Ge Ge Ge Ge Ge Ge Nb Nb Nb Ge Ge Ge Ge Ge Ge Nb Nb Nb Ge Ge Ge Ge Ge Ge Nb Nb Nb Ge Ge", "substrate_atoms": 196, "positions_from_the_learned_potential_A": [[-10.76, 8.59, 6.74], [-10.76, 7.11, 6.52], [-9.41, 10.93, 7.15], [-9.41, 9.27, 7.22], [-12.1, 8.72, 8.84], [-9.41, 11.45, 8.81], [-8.07, 10.93, 9.56], [-8.07, 9.27, 9.57], [-10.75, 8.73, 11.12], [-10.75, 7.08, 11.12], [-9.41, 10.92, 11.9], [-9.41, 9.27, 11.9], [-12.1, 8.73, 13.45], [-9.41, 11.45, 13.45], [-8.07, 10.92, 14.23], [-8.07, 9.27, 14.23], [-10.75, 8.73, 15.78], [-10.75, 7.08, 15.78], [-9.41, 10.92, 16.56], [-9.41, 9.27, 16.56], [-12.11, 8.74, 18.11], [-9.41, 11.45, 18.13], [-10.77, 10.9, 18.83], [-10.77, 9.26, 18.9], [-10.79, 8.73, 20.5], [-10.75, 7.07, 20.51], [-9.43, 10.82, 20.94], [-9.45, 9.31, 21.17], [-8.07, 8.59, 6.74], [-8.07, 7.11, 6.52], [-9.41, 6.56, 7.15], [-6.72, 9.27, 7.22], [-9.41, 8.72, 8.84], [-9.41, 7.09, 8.81], [-8.07, 6.56, 9.56], [-5.38, 9.27, 9.57], [-8.07, 8.73, 11.12], [-8.07, 7.08, 11.12], [-9.41, 6.55, 11.9], [-6.72, 9.27, 11.9], [-9.41, 8.73, 13.45], [-9.41, 7.08, 13.45], [-8.07, 6.55, 14.23], [-5.38, 9.27, 14.23], [-8.07, 8.73, 15.78], [-8.07, 7.08, 15.78], [-9.41, 6.55, 16.56], [-6.72, 9.27, 16.56], [-9.42, 8.74, 18.11], [-9.42, 7.09, 18.13], [-8.06, 10.89, 18.84], [-8.07, 9.27, 18.91], [-8.08, 8.73, 20.49], [-8.1, 7.07, 20.5], [-9.42, 6.39, 21.1], [-6.74, 9.21, 21.26], [-5.38, 4.23, 6.74], [-2.69, 7.11, 6.52], [-4.03, 6.56, 7.15], [-4.04, 4.9, 7.22], [-4.03, 8.72, 8.84], [-4.03, 7.09, 8.81], [-2.69, 6.56, 9.56], [-2.69, 4.9, 9.57], [-5.38, 4.37, 11.12], [-2.69, 7.08, 11.12], [-4.03, 6.55, 11.9], [-4.03, 4.9, 11.9], [-4.03, 8.73, 13.45], [-4.03, 7.08, 13.45], [-2.69, 6.55, 14.23], [-2.69, 4.9, 14.23], [-5.38, 4.37, 15.78], [-2.69, 7.08, 15.78], [-4.03, 6.55, 16.56], [-4.03, 4.9, 16.56], [-6.72, 4.37, 18.09], [-4.03, 7.09, 18.11], [-5.37, 6.53, 18.81], [-5.38, 4.91, 18.84], [-5.32, 4.36, 20.39], [-2.68, 7.1, 20.43], [-4.01, 6.44, 20.95], [-4.04, 4.94, 21.11], [-5.38, 8.59, 6.74], [-5.38, 7.11, 6.52], [-6.72, 6.56, 7.15], [-6.72, 4.9, 7.22], [-6.72, 8.72, 8.84], [-6.72, 7.09, 8.81], [-5.38, 6.56, 9.56], [-5.38, 4.9, 9.57], [-5.38, 8.73, 11.12], [-5.38, 7.08, 11.12], [-6.72, 6.55, 11.9], [-6.72, 4.9, 11.9], [-6.72, 8.73, 13.45], [-6.72, 7.08, 13.45], [-5.38, 6.55, 14.23], [-5.38, 4.9, 14.23], [-5.38, 8.73, 15.78], [-5.38, 7.08, 15.78], [-6.72, 6.55, 16.56], [-6.72, 4.9, 16.56], [-6.72, 8.73, 18.1], [-6.74, 7.09, 18.13], [-8.08, 6.53, 18.84], [-5.39, 9.27, 18.9], [-5.39, 8.72, 20.47], [-5.37, 7.1, 20.42], [-6.71, 6.5, 21.02], [-6.68, 4.94, 21.09], [-2.69, 4.23, 6.74], [-2.69, 2.74, 6.52], [-1.35, 6.56, 7.15], [-1.35, 4.9, 7.22], [-4.03, 4.35, 8.84], [-4.03, 2.72, 8.81], [-2.69, 2.19, 9.56], [-0.0, 4.9, 9.57], [-2.69, 4.37, 11.12], [-2.69, 2.72, 11.12], [-1.34, 6.55, 11.9], [-1.34, 4.9, 11.9], [-4.03, 4.37, 13.45], [-4.03, 2.72, 13.45], [-2.69, 2.18, 14.23], [-0.0, 4.9, 14.23], [-2.69, 4.37, 15.78], [-2.69, 2.72, 15.78], [-1.34, 6.55, 16.56], [-1.34, 4.9, 16.56], [-4.02, 4.37, 18.08], [-4.03, 2.73, 18.11], [-2.67, 6.53, 18.82], [-2.68, 4.91, 18.86], [-2.68, 4.4, 20.47], [-2.69, 2.76, 20.42], [-1.33, 6.48, 21.06], [-1.32, 4.94, 21.14], [-10.76, 12.96, 6.74], [-10.76, 11.48, 6.52], [1.34, 2.2, 7.15], [-12.1, 9.27, 7.22], [1.34, 4.35, 8.84], [1.34, 2.72, 8.81], [-10.76, 10.93, 9.56], [-10.75, 9.27, 9.57], [-10.75, 13.1, 11.12], [-10.75, 11.45, 11.12], [-12.1, 10.92, 11.9], [-12.1, 9.27, 11.9], [1.34, 4.37, 13.45], [1.34, 2.72, 13.45], [-10.75, 10.92, 14.23], [-10.75, 9.27, 14.23], [-10.75, 13.1, 15.78], [-10.75, 11.45, 15.78], [-12.1, 10.92, 16.56], [-12.1, 9.27, 16.56], [1.35, 4.38, 18.1], [1.35, 2.72, 18.11], [0.02, 2.18, 18.84], [-0.0, 0.55, 18.91], [-0.01, 0.04, 20.5], [-10.76, 11.47, 20.42], [-12.09, 10.83, 21.13], [-12.12, 9.27, 21.25], [-0.0, 4.23, 6.74], [-0.0, 2.74, 6.52], [-1.35, 2.2, 7.15], [1.34, 4.9, 7.22], [-1.34, 4.35, 8.84], [-1.35, 2.72, 8.81], [-0.0, 2.19, 9.56], [-0.0, 0.54, 9.57], [-0.0, 4.37, 11.12], [-0.0, 2.72, 11.12], [-1.34, 2.18, 11.9], [1.34, 4.9, 11.9], [-1.34, 4.37, 13.45], [-1.34, 2.72, 13.45], [-0.0, 2.18, 14.23], [-0.0, 0.53, 14.23], [-0.0, 4.37, 15.78], [-0.0, 2.72, 15.78], [-1.34, 2.18, 16.56], [1.34, 4.9, 16.56], [-1.34, 4.38, 18.09], [-1.33, 2.72, 18.12], [-2.69, 2.19, 18.83], [0.02, 4.91, 18.87], [-0.01, 4.41, 20.45], [0.04, 2.75, 20.47], [-1.34, 2.18, 20.93], [1.31, 5.04, 21.24], [-1.27, 6.72, 36.65], [-1.63, 1.17, 36.68], [-11.05, 11.41, 36.15], [-0.93, 3.44, 35.58], [-3.11, 4.89, 35.46], [0.36, 1.14, 34.88], [-0.18, 6.03, 34.18], [-10.47, 9.65, 34.34], [1.07, 3.69, 33.81], [-9.8, 12.25, 33.13], [-2.16, 4.24, 33.1], [-0.88, 1.95, 32.5], [-1.45, 6.91, 31.91], [-11.78, 10.54, 31.89], [-0.23, 4.57, 31.29], [-8.82, 11.68, 30.69], [2.38, 4.43, 30.69], [-2.2, 2.8, 30.1], [0.38, 2.61, 29.51], [-10.84, 9.89, 29.48], [-1.51, 5.4, 28.87], [-10.12, 12.53, 28.3], [1.09, 5.26, 28.31], [-3.5, 3.66, 27.71], [-12.11, 10.74, 27.1], [-0.87, 3.52, 27.01], [-10.9, 8.45, 26.46], [-0.22, 6.1, 25.9], [2.0, 4.65, 25.85], [-10.19, 11.02, 25.26], [-0.21, 2.78, 24.19], [-2.19, 4.36, 24.84], [-12.18, 9.24, 24.02], [0.62, 5.3, 23.47], [-1.56, 6.77, 23.55], [-11.41, 11.78, 23.22], [-9.34, 8.9, 36.65], [-7.01, 7.72, 36.68], [-5.68, 4.86, 36.15], [-6.31, 9.99, 35.58], [-8.49, 11.44, 35.46], [-5.02, 7.69, 34.88], [-8.24, 8.22, 34.18], [-2.4, 7.46, 34.34], [-7.0, 5.87, 33.81], [-4.42, 5.7, 33.13], [-7.54, 10.79, 33.1], [-6.26, 8.5, 32.5], [-9.52, 9.09, 31.91], [-3.71, 8.36, 31.89], [-8.29, 6.75, 31.29], [-3.45, 5.13, 30.69], [-5.68, 6.62, 30.69], [-7.58, 9.34, 30.1], [-5.0, 9.16, 29.51], [-2.77, 7.71, 29.48], [-9.58, 7.58, 28.87], [-4.75, 5.98, 28.32], [-6.99, 7.45, 28.31], [-8.88, 10.22, 27.7], [-4.04, 8.57, 27.06], [-6.26, 10.08, 27.06], [-2.79, 6.26, 26.56], [-8.3, 8.28, 25.93], [-6.07, 6.79, 25.91], [-4.74, 4.48, 25.22], [-5.44, 9.5, 24.52], [-7.61, 10.87, 24.79], [-4.07, 7.18, 24.28], [-7.24, 7.7, 23.63], [-9.54, 8.9, 23.45], [-6.14, 5.29, 23.06]], "relaxed_positions_A": [[-10.76, 8.59, 6.74], [-10.76, 7.11, 6.52], [-9.41, 10.93, 7.15], [-9.41, 9.27, 7.22], [-12.1, 8.72, 8.84], [-9.41, 11.45, 8.81], [-8.07, 10.93, 9.56], [-8.07, 9.27, 9.57], [-10.75, 8.73, 11.12], [-10.75, 7.08, 11.12], [-9.41, 10.92, 11.9], [-9.41, 9.27, 11.9], [-12.1, 8.73, 13.45], [-9.41, 11.45, 13.45], [-8.07, 10.92, 14.23], [-8.07, 9.27, 14.23], [-10.75, 8.73, 15.78], [-10.75, 7.08, 15.78], [-9.41, 10.92, 16.56], [-9.41, 9.27, 16.56], [-12.11, 8.74, 18.12], [-9.41, 11.45, 18.11], [-10.77, 10.9, 18.85], [-10.76, 9.26, 18.87], [-10.78, 8.74, 20.51], [-10.75, 7.07, 20.5], [-9.44, 10.83, 20.99], [-9.44, 9.31, 21.14], [-8.07, 8.59, 6.74], [-8.07, 7.11, 6.52], [-9.41, 6.56, 7.15], [-6.72, 9.27, 7.22], [-9.41, 8.72, 8.84], [-9.41, 7.09, 8.81], [-8.07, 6.56, 9.56], [-5.38, 9.27, 9.57], [-8.07, 8.73, 11.12], [-8.07, 7.08, 11.12], [-9.41, 6.55, 11.9], [-6.72, 9.27, 11.9], [-9.41, 8.73, 13.45], [-9.41, 7.08, 13.45], [-8.07, 6.55, 14.23], [-5.38, 9.27, 14.23], [-8.07, 8.73, 15.78], [-8.07, 7.08, 15.78], [-9.41, 6.55, 16.56], [-6.72, 9.27, 16.56], [-9.42, 8.74, 18.12], [-9.41, 7.08, 18.12], [-8.06, 10.9, 18.87], [-8.06, 9.26, 18.89], [-8.09, 8.73, 20.51], [-8.09, 7.07, 20.49], [-9.42, 6.4, 21.08], [-6.74, 9.23, 21.24], [-5.38, 4.23, 6.74], [-2.69, 7.11, 6.52], [-4.03, 6.56, 7.15], [-4.04, 4.9, 7.22], [-4.03, 8.72, 8.84], [-4.03, 7.09, 8.81], [-2.69, 6.56, 9.56], [-2.69, 4.9, 9.57], [-5.38, 4.37, 11.12], [-2.69, 7.08, 11.12], [-4.03, 6.55, 11.9], [-4.03, 4.9, 11.9], [-4.03, 8.73, 13.45], [-4.03, 7.08, 13.45], [-2.69, 6.55, 14.23], [-2.69, 4.9, 14.23], [-5.38, 4.37, 15.78], [-2.69, 7.08, 15.78], [-4.03, 6.55, 16.56], [-4.03, 4.9, 16.56], [-6.72, 4.37, 18.12], [-4.03, 7.08, 18.11], [-5.38, 6.54, 18.86], [-5.38, 4.9, 18.86], [-5.33, 4.36, 20.45], [-2.68, 7.09, 20.44], [-4.01, 6.44, 21.01], [-4.03, 4.93, 21.12], [-5.38, 8.59, 6.74], [-5.38, 7.11, 6.52], [-6.72, 6.56, 7.15], [-6.72, 4.9, 7.22], [-6.72, 8.72, 8.84], [-6.72, 7.09, 8.81], [-5.38, 6.56, 9.56], [-5.38, 4.9, 9.57], [-5.38, 8.73, 11.12], [-5.38, 7.08, 11.12], [-6.72, 6.55, 11.9], [-6.72, 4.9, 11.9], [-6.72, 8.73, 13.45], [-6.72, 7.08, 13.45], [-5.38, 6.55, 14.23], [-5.38, 4.9, 14.23], [-5.38, 8.73, 15.78], [-5.38, 7.08, 15.78], [-6.72, 6.55, 16.56], [-6.72, 4.9, 16.56], [-6.72, 8.74, 18.12], [-6.73, 7.08, 18.12], [-8.07, 6.53, 18.87], [-5.38, 9.26, 18.9], [-5.39, 8.72, 20.52], [-5.37, 7.09, 20.45], [-6.72, 6.49, 21.08], [-6.68, 4.92, 21.15], [-2.69, 4.23, 6.74], [-2.69, 2.74, 6.52], [-1.35, 6.56, 7.15], [-1.35, 4.9, 7.22], [-4.03, 4.35, 8.84], [-4.03, 2.72, 8.81], [-2.69, 2.19, 9.56], [0.0, 4.9, 9.57], [-2.69, 4.37, 11.12], [-2.69, 2.72, 11.12], [-1.34, 6.55, 11.9], [-1.34, 4.9, 11.9], [-4.03, 4.37, 13.45], [-4.03, 2.72, 13.45], [-2.69, 2.18, 14.23], [0.0, 4.9, 14.23], [-2.69, 4.37, 15.78], [-2.69, 2.72, 15.78], [-1.34, 6.55, 16.56], [-1.34, 4.9, 16.56], [-4.02, 4.38, 18.11], [-4.03, 2.72, 18.11], [-2.68, 6.54, 18.85], [-2.68, 4.91, 18.86], [-2.68, 4.39, 20.51], [-2.68, 2.75, 20.44], [-1.33, 6.47, 21.08], [-1.33, 4.93, 21.15], [-10.76, 12.96, 6.74], [-10.76, 11.48, 6.52], [1.34, 2.2, 7.15], [-12.1, 9.27, 7.22], [1.34, 4.35, 8.84], [1.34, 2.72, 8.81], [-10.76, 10.93, 9.56], [-10.75, 9.27, 9.57], [-10.75, 13.1, 11.12], [-10.75, 11.45, 11.12], [-12.1, 10.92, 11.9], [-12.1, 9.27, 11.9], [1.34, 4.37, 13.45], [1.34, 2.72, 13.45], [-10.75, 10.92, 14.23], [-10.75, 9.27, 14.23], [-10.75, 13.1, 15.78], [-10.75, 11.45, 15.78], [-12.1, 10.92, 16.56], [-12.1, 9.27, 16.56], [1.35, 4.38, 18.12], [1.34, 2.72, 18.1], [0.02, 2.19, 18.87], [-0.01, 0.55, 18.9], [-0.0, 0.03, 20.52], [-10.76, 11.47, 20.4], [-12.06, 10.82, 21.14], [-12.11, 9.27, 21.17], [-0.0, 4.23, 6.74], [-0.0, 2.74, 6.52], [-1.35, 2.2, 7.15], [1.34, 4.9, 7.22], [-1.34, 4.35, 8.84], [-1.35, 2.72, 8.81], [-0.0, 2.19, 9.56], [0.0, 0.54, 9.57], [0.0, 4.37, 11.12], [0.0, 2.72, 11.12], [-1.34, 2.18, 11.9], [1.34, 4.9, 11.9], [-1.34, 4.37, 13.45], [-1.34, 2.72, 13.45], [0.0, 2.18, 14.23], [0.0, 0.53, 14.23], [0.0, 4.37, 15.78], [0.0, 2.72, 15.78], [-1.34, 2.18, 16.56], [1.34, 4.9, 16.56], [-1.34, 4.38, 18.12], [-1.33, 2.72, 18.12], [-2.69, 2.19, 18.86], [0.02, 4.91, 18.88], [-0.0, 4.41, 20.5], [0.03, 2.75, 20.48], [-1.33, 2.17, 20.99], [1.31, 5.02, 21.27], [-1.34, 6.64, 36.79], [-1.7, 1.1, 36.81], [-11.13, 11.34, 36.28], [-1.0, 3.36, 35.72], [-3.18, 4.81, 35.59], [0.29, 1.07, 35.01], [-0.25, 5.96, 34.31], [-10.54, 9.57, 34.47], [1.0, 3.61, 33.95], [-9.87, 12.17, 33.27], [-2.24, 4.17, 33.23], [-0.96, 1.88, 32.63], [-1.53, 6.83, 32.04], [-11.85, 10.47, 32.02], [-0.3, 4.49, 31.42], [-8.9, 11.6, 30.82], [2.31, 4.36, 30.82], [-2.27, 2.72, 30.23], [0.31, 2.54, 29.65], [-10.91, 9.82, 29.61], [-1.59, 5.32, 29.0], [-10.18, 12.45, 28.44], [1.02, 5.19, 28.45], [-3.53, 3.57, 27.83], [-12.17, 10.64, 27.2], [-0.92, 3.42, 27.12], [-10.93, 8.34, 26.67], [-0.28, 5.98, 26.04], [1.93, 4.54, 26.03], [-10.24, 10.95, 25.36], [-0.19, 2.74, 24.35], [-2.24, 4.26, 24.91], [-12.25, 9.19, 24.32], [0.6, 5.27, 23.6], [-1.64, 6.7, 23.65], [-11.4, 11.73, 23.28], [-9.41, 8.83, 36.79], [-7.08, 7.64, 36.81], [-5.75, 4.79, 36.28], [-6.38, 9.91, 35.72], [-8.56, 11.36, 35.59], [-5.09, 7.62, 35.01], [-8.31, 8.14, 34.31], [-2.48, 7.39, 34.47], [-7.07, 5.79, 33.95], [-4.5, 5.62, 33.27], [-7.61, 10.72, 33.23], [-6.33, 8.43, 32.63], [-9.59, 9.02, 32.04], [-3.78, 8.28, 32.02], [-8.37, 6.68, 31.42], [-3.52, 5.05, 30.82], [-5.76, 6.54, 30.82], [-7.65, 9.27, 30.23], [-5.07, 9.08, 29.65], [-2.84, 7.64, 29.61], [-9.65, 7.51, 29.0], [-4.8, 5.89, 28.44], [-7.04, 7.37, 28.46], [-8.94, 10.12, 27.85], [-4.11, 8.46, 27.12], [-6.32, 10.01, 27.17], [-2.83, 6.14, 26.69], [-8.35, 8.19, 26.08], [-6.16, 6.7, 26.04], [-4.79, 4.41, 25.33], [-5.47, 9.44, 24.54], [-7.65, 10.83, 24.9], [-4.13, 7.1, 24.44], [-7.35, 7.66, 23.74], [-9.64, 8.83, 23.7], [-6.09, 5.35, 23.2]], "largest_force_eV_per_A": 0.033}, "run_times": ["structure search with the learned potential PET-MAD and D3 (268 atoms): 1,062 s on 16 vCPUs (AMD EPYC).", "r²SCAN+rVV10 potentials and edges of a bulk crystal in our DFT code (4 atoms): 3 s on 16 vCPUs (AMD EPYC).", "HSE06 band edges of a bulk crystal in our DFT code (4 atoms): 4 s on 16 vCPUs (AMD EPYC).", "r²SCAN+rVV10 relaxation of a slab in our DFT code, 7 runs (72 to 268 atoms): 148 to 3,294 s each on 16 vCPUs (Intel Xeon).", "r²SCAN+rVV10 single point of a slab in our DFT code, 7 runs (72 to 268 atoms): 76 to 626 s each on 16 vCPUs (Intel Xeon)."]}